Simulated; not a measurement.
{"series": "Adsorption of ammonia and the methylamines on hydroxylated anatase TiO₂(001), with 4.7 terminal OH per nm²", "what_changes": "the number of methyl groups", "about": "These values are gathered from the members' own records, and the series may have further members that aren't given here. A pair of members is compared in the methods that have both. The methods disagree on it if two put it in opposite orders, each by more than any stated margin, and it's otherwise too close to tell if one is within that margin. Signs are counted likewise. A percentage is null where the mean size is within the margin. Agreement between methods doesn't show that they're right.", "quantities": [{"quantity": "adsorption energy, in eV", "methods_and_checks": ["Plane-wave PAW DFT, with one adsorbate in a periodic slab's cell. A learned potential proposed the poses, r²SCAN+rVV10 relaxed the best, and the other functionals took its lowest structure, which they relaxed again on metals and left as it was elsewhere, so another form may be lower in them. Each value is for the lowest structure found in which the adsorbate stays whole, counted from the clean slab and the free adsorbate, and is negative for binding. A member that reacted in every start, or in effect in its lowest structure, is missing. Reactions weren't searched for and no barrier was calculated, so a member with no remark on a lower product may be only metastable too. Members can also differ in their cell, as each one's coverage shows, and unlike surfaces in their slab's thickness and in how fully they're ended."], "members": [{"member": "NH3", "note": "0.8 per nm²; N bonded to the surface's Ti at 2.27 Å; the search also met a lower product of a reaction, at -0.97 eV in r²SCAN+rVV10; its class is unchecked against measurements", "r²SCAN+rVV10": -0.87, "rev-vdW-DF2": -0.74, "RPBE-D3": -0.72, "HSE06-D3": -0.84, "ωB97M-V": -0.84}, {"member": "MeNH2", "note": "0.8 per nm²; N bonded to the surface's Ti at 2.24 Å; the search also met a lower product of a reaction, at -1.20 eV in r²SCAN+rVV10; its class is unchecked against measurements", "r²SCAN+rVV10": -1.09, "rev-vdW-DF2": -0.95, "RPBE-D3": -0.94, "HSE06-D3": -1.07, "ωB97M-V": -1.06}, {"member": "HNMe2", "note": "0.8 per nm²; N bonded to the surface's Ti at 2.26 Å; the search also met a lower product of a reaction, at -1.39 eV in r²SCAN+rVV10; its class is unchecked against measurements", "r²SCAN+rVV10": -1.17, "rev-vdW-DF2": -1.01, "RPBE-D3": -1.03, "HSE06-D3": -1.17, "ωB97M-V": -1.19}], "agreement": {"margin": 0.05, "all methods": {"on_each_member's_sign": {"agree": 3, "disagree": 0}, "on_each_pair's_order": {"agree": 3, "disagree": 0}}, "rev-vdW-DF2 against r²SCAN+rVV10": {"on_each_member's_sign": {"agree": 3, "disagree": 0}, "on_each_pair's_order": {"agree": 3, "disagree": 0}, "mean_difference": 0.143, "mean_absolute_difference_as_percent_of_the_mean_size": 13.7, "mean_absolute_difference_in_changes_between_members_as_percent_of_their_mean_size": 10.0}, "RPBE-D3 against r²SCAN+rVV10": {"on_each_member's_sign": {"agree": 3, "disagree": 0}, "on_each_pair's_order": {"agree": 3, "disagree": 0}, "mean_difference": 0.147, "mean_absolute_difference_as_percent_of_the_mean_size": 14.1, "mean_absolute_difference_in_changes_between_members_as_percent_of_their_mean_size": 3.3}, "HSE06-D3 against r²SCAN+rVV10": {"on_each_member's_sign": {"agree": 3, "disagree": 0}, "on_each_pair's_order": {"agree": 3, "disagree": 0}, "mean_difference": 0.0167, "mean_absolute_difference_as_percent_of_the_mean_size": 1.6, "mean_absolute_difference_in_changes_between_members_as_percent_of_their_mean_size": 10.0}, "ωB97M-V against r²SCAN+rVV10": {"on_each_member's_sign": {"agree": 3, "disagree": 0}, "on_each_pair's_order": {"agree": 3, "disagree": 0}, "mean_difference": 0.0133, "mean_absolute_difference_as_percent_of_the_mean_size": 2.6, "mean_absolute_difference_in_changes_between_members_as_percent_of_their_mean_size": 16.7}}}]}